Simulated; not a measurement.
{"material": "P-6m2 WC(11-20) on Fm-3m CaO(100)", "family": "metals on semiconductors and insulators", "design": {"substrate": "CaO", "film": "WC", "fit": 1}, "method": "One abrupt interface between two stoichiometric slabs in vacuum, at 0 K, with the film strained to the substrate. Indices are on the axes of each space group's standard setting. Each crystal was relaxed beforehand in r²SCAN+rVV10 in VASP. The learned potential PET-MAD ranked its faces and endings, and with D3 chose the arrangement, and but for magnetic metals and some other magnets set the film's thinning and inner displacements and each slab's far face, which DFT holds as they are. r²SCAN+rVV10 in our DFT code (PAW, 480 eV, dipole correction) relaxed up to 6 Å on each side of the interface, and the same atoms of each slab alone, for up to three pairs of endings. The values are those of the pair with the highest work of separation less the cost of its two cuts, which is the potential's less what the bare slabs gain in DFT. Band edges are those of the unstrained bulk crystals in HSE06, plus any spin–orbit shift from r²SCAN in VASP, lined up by the atoms' potentials in each slab's middle, and followed to the interface along any field there.", "check_against_measurements": {"summary": "The barriers were compared with published measurements on 249 pairs, whatever face was measured and with a pair's two barriers related by its measured gap, and were 0.45 eV off for electrons and 0.53 for holes (root mean square), with the largest misses on wide gaps. Their differences between two substrates under one metal beat predicting none, though for electrons only narrowly without the gaps of over 5 eV, but those between two metals on one substrate didn't: they were 0.44 eV off against 0.38, though 70% of those measured at 0.2 eV or more had the right sign. The works were compared with those of 62 pairs, mostly from liquid drops on ceramics or glass and then raised by 28% (the median by which the solid metals' calculated surface energies exceed their liquids' measured surface tensions), and were 0.76 J/m² too high on average, most of all on nitrides, SiC and diamond, and their differences were worse than predicting none (1.04 against 0.54 J/m²). The dipole is unchecked. Where two metals' barriers were calculated to differ by 0.65 eV or more, the measured difference was typically a third of that, so a ranking of metals is the calculation's, and may not hold in real contacts. The 25 electron barriers that were calculated at 0.6 eV or less, with 1.5 eV or more for holes, were 0.5 eV too low on average. About a fifth of the library was added after this comparison: most of its magnets, ordered alloys and semimetals, every crystal of over 24 atoms, and those with Pr, Nd or a noble gas. Eleven electron barriers with those metals, seven of them Cr's, were then 0.77 eV off, or 0.43 without Cr on BN, which was 2.2 eV too low. Three more were stopped unfinished.", "properties": {"electron barrier": {"bar": "missed, with an error in a change of substrate of 0.63 eV, against a bar of 0.40 and 1.31 for predicting no change", "least_change_taken_as_resolved": "0.65 eV"}, "hole barrier": {"bar": "missed, with an error in a change of substrate of 0.80 eV, against a bar of 0.40 and 1.71 for predicting no change", "least_change_taken_as_resolved": "0.8 eV"}}, "failed": {"a barrier's change between two metals on one substrate": "an error of 0.44 eV, against a bar of 0.40 and 0.38 for predicting no change", "work of separation": "an error in a change of 1.04 J/m², against a bar of 0.45 and 0.54 for predicting no change"}}, "known_limit": "Against measurements of liquid metals on crystals with a gap, this method's works of separation did worse than predicting no change. They are those of ideal, clean faces, and can be many times the measured ones, above all on diamond, SiC and nitrides. Our DFT code often warns that a k-mesh, which is shifted off Γ, lacks the crystal's symmetry. For 107 bulk crystals with that warning, the HSE06 gaps were within 0.1 eV of VASP's. Its effect on the slabs is untested.", "warnings": ["Nothing tests how far the two crystals would react in time, or whether this interface could be grown. Other faces, endings or oxygen contents can give very different values."], "substrate": {"formula": "CaO", "space_group": "Fm-3m", "lattice_lengths_A": [4.793, 4.793, 4.793], "face": "(100)", "cells_in_the_ending": 1, "outer_planes_before_relaxing": "CaO, CaO at 2.4 Å", "on_the_relaxed_bare_face": "each element's outermost atom lies at a depth of 0.0 Å for Ca and 0.0 Å for O", "hse06_gap_eV": 5.31, "r2scan_rvv10_gap_without_spin_orbit_coupling_eV": 4.16, "spin_orbit_coupling_included": false, "bare_ionisation_energy_eV": 5.2, "bare_electron_affinity_eV": -0.12}, "film": {"formula": "WC", "space_group": "P-6m2", "lattice_lengths_A": [2.905, 2.905, 2.833], "face": "(11-20)", "cells_in_the_ending": 1, "outer_planes_before_relaxing": "WC, WC at 1.5 Å, WC at 2.9 Å", "on_the_relaxed_bare_face": "each element's outermost atom lies at a depth of 0.0 Å for W and 0.0 Å for C", "note": "The lattice lengths are the unstrained crystal's, and the bare levels the strained film's.", "bare_work_function_eV": 4.77}, "fit": "5 cells of WC(11-20) on 6 of CaO(100), with [1-102] along [01-3], in 68.9 Å² and 176 atoms; the film is strained by +0.0% and −3.3% in the plane and +1.0% along its normal", "values": {"electron_barrier_eV": 1.78, "hole_barrier_eV": 3.53, "work_of_separation_J_per_m2": 1.25, "shortest_distance_across_A": 2.04, "interface_dipole_eV": 3.1}, "standard_errors": {}, "definitions": {"electron_barrier_eV": "The substrate's conduction edge less the Fermi level.", "hole_barrier_eV": "The Fermi level less the substrate's valence edge.", "work_of_separation_J_per_m2": "The energy to part the interface into two relaxed slabs, with the film still strained.", "shortest_distance_across_A": "The shortest distance between an atom of the substrate and one of the film.", "interface_dipole_eV": "How far joining raises the film's levels against the substrate's, from where a common vacuum level puts them."}, "search": ["the learned potential PET-MAD, with D3's dispersion, relaxed 32 placings, and has a work of separation of 1.47 J/m² for this one", "CaO ends, before relaxing and in one cell of its face, in CaO, CaO at 2.4 Å", "WC ends, before relaxing and in one cell of its face, in WC, WC at 1.5 Å, WC at 2.9 Å"], "other_endings": [], "bonding": "shortest distance across 2.04 Å (W–O, the film's atom first); contacts within 1.17 times their covalent radii and 0.7 Å of both atoms' shortest: W–O 4.4 per nm² at 2.04–2.58 Å, C–Ca 4.4 per nm² at 2.51–2.74 Å, W–Ca 4.4 per nm² at 2.96–3.14 Å", "structure": {"cell_A": [[3.389, 6.778, 0.0], [-6.778, 6.778, 0.0], [0.0, 0.0, 43.2]], "symbols": "Ca O Ca O Ca O Ca O Ca O Ca O Ca O Ca O Ca O Ca O Ca O Ca O Ca O Ca O Ca O Ca O Ca O Ca O Ca O Ca O Ca O Ca O Ca O Ca O Ca O Ca O Ca O Ca O Ca O Ca O Ca O Ca O Ca O Ca O Ca O Ca O Ca O Ca O Ca O Ca O Ca O Ca O Ca O Ca O Ca O Ca O Ca O Ca O W C W C W C W C W C W C W C W C W C W C W C W C W C W C W C W C W C W C W C W C W C W C W C W C W C W C W C W C W C W C W C W C W C W C W C W C W C W C W C W C", "substrate_atoms": 96, "positions_from_the_learned_potential_A": [[-1.69, 5.08, 6.86], [-0.0, 10.16, 6.89], [0.0, 10.17, 9.23], [-1.7, 5.08, 9.24], [-1.69, 5.08, 11.62], [-3.39, 3.39, 11.62], [-3.39, 3.39, 14.01], [-1.69, 5.08, 14.01], [-1.69, 5.08, 16.41], [-3.39, 3.39, 16.41], [-3.39, 3.39, 18.81], [-1.69, 5.08, 18.81], [-1.7, 5.13, 21.15], [-0.06, 10.21, 21.23], [-3.18, 3.48, 23.6], [-1.66, 5.19, 23.37], [-1.69, 8.47, 6.86], [-3.39, 6.78, 6.89], [-3.39, 6.78, 9.23], [-1.7, 8.47, 9.24], [-1.69, 8.47, 11.62], [-3.39, 6.78, 11.62], [-3.39, 6.78, 14.01], [-1.69, 8.47, 14.01], [-1.69, 8.47, 16.41], [-3.39, 6.78, 16.41], [-3.39, 6.78, 18.81], [-1.69, 8.47, 18.81], [-1.7, 8.51, 21.17], [-3.4, 6.83, 21.32], [-3.26, 6.79, 23.83], [-1.57, 8.76, 24.18], [-1.69, 11.86, 6.86], [-3.39, 10.16, 6.89], [-3.39, 10.17, 9.23], [-1.7, 11.86, 9.24], [-1.69, 11.86, 11.62], [-3.39, 10.17, 11.62], [-3.39, 10.17, 14.01], [-1.69, 11.86, 14.01], [-5.08, 5.08, 16.41], [-3.39, 10.17, 16.41], [-3.39, 10.17, 18.81], [-1.69, 11.86, 18.81], [-1.71, 11.86, 21.25], [-3.35, 10.12, 21.28], [-3.55, 10.19, 23.99], [-1.73, 11.88, 24.02], [-5.08, 8.47, 6.86], [-3.39, 13.55, 6.89], [-3.39, 13.56, 9.23], [-5.08, 8.47, 9.24], [-5.08, 8.47, 11.62], [-6.78, 6.78, 11.62], [-6.78, 6.78, 14.01], [-5.08, 8.47, 14.01], [-5.08, 8.47, 16.41], [-6.78, 6.78, 16.41], [3.39, 6.78, 18.81], [-5.08, 8.47, 18.81], [-5.08, 8.44, 21.25], [-6.73, 6.74, 21.23], [3.19, 6.73, 23.65], [-5.21, 8.25, 23.89], [1.7, 5.08, 6.86], [-0.0, 3.39, 6.89], [0.0, 3.39, 9.23], [1.69, 5.08, 9.24], [1.69, 5.08, 11.62], [0.0, 3.39, 11.62], [0.0, 3.39, 14.01], [1.69, 5.08, 14.01], [1.69, 5.08, 16.41], [0.0, 3.39, 16.41], [0.0, 3.39, 18.81], [1.69, 5.08, 18.81], [1.72, 5.03, 21.15], [0.02, 3.36, 21.16], [-0.08, 3.38, 23.48], [1.68, 4.99, 23.34], [1.7, 8.47, 6.86], [-0.0, 6.78, 6.89], [0.0, 6.78, 9.23], [1.69, 8.47, 9.24], [1.69, 8.47, 11.62], [0.0, 6.78, 11.62], [0.0, 6.78, 14.01], [1.69, 8.47, 14.01], [-1.69, 1.69, 16.41], [0.0, 6.78, 16.41], [0.0, 6.78, 18.81], [1.69, 8.47, 18.81], [1.7, 8.47, 21.12], [-0.03, 6.83, 21.17], [0.12, 6.75, 23.5], [-1.69, 1.71, 23.31], [-1.87, 3.15, 36.34], [-0.11, 2.17, 36.29], [0.43, 3.79, 35.0], [1.0, 8.32, 34.97], [-1.94, 3.11, 33.49], [-0.01, 2.2, 33.49], [0.44, 3.79, 32.03], [1.01, 8.31, 32.03], [-1.94, 3.11, 30.55], [-0.0, 2.21, 30.55], [0.44, 3.78, 29.11], [1.01, 8.31, 29.08], [-1.98, 3.09, 27.56], [0.01, 2.2, 27.56], [0.54, 3.88, 26.34], [0.83, 8.24, 26.3], [2.2, 7.21, 36.34], [-6.21, 6.23, 36.29], [-5.67, 7.85, 35.0], [1.68, 5.6, 34.97], [2.12, 7.18, 33.49], [-6.11, 6.27, 33.49], [-5.67, 7.85, 32.03], [1.69, 5.6, 32.03], [2.13, 7.18, 30.55], [-6.1, 6.28, 30.55], [-5.66, 7.86, 29.07], [1.71, 5.61, 29.09], [2.16, 7.21, 27.57], [-6.06, 6.32, 27.52], [-5.5, 8.0, 26.09], [1.62, 5.61, 26.3], [-3.9, 11.28, 36.34], [-2.15, 10.3, 36.29], [-5.0, 5.14, 35.0], [-4.42, 9.67, 34.97], [-3.98, 11.24, 33.49], [-2.04, 10.34, 33.49], [-4.99, 5.14, 32.03], [-4.41, 9.66, 32.03], [-3.97, 11.25, 30.55], [-2.04, 10.34, 30.56], [-4.99, 5.15, 29.07], [-4.4, 9.67, 29.1], [-3.92, 11.28, 27.59], [-2.02, 10.35, 27.58], [-4.93, 5.18, 26.07], [-4.43, 9.72, 26.29], [-3.22, 8.57, 36.34], [-1.47, 7.59, 36.29], [-0.93, 9.21, 35.0], [-3.74, 6.96, 34.97], [-3.3, 8.53, 33.49], [-1.36, 7.63, 33.49], [-0.92, 9.21, 32.03], [-3.73, 6.95, 32.03], [-3.29, 8.53, 30.56], [-1.36, 7.63, 30.57], [-0.93, 9.21, 29.1], [-3.74, 6.94, 29.09], [-3.31, 8.54, 27.62], [-1.41, 7.65, 27.67], [-0.97, 9.11, 26.13], [-3.79, 6.9, 26.27], [-2.55, 5.86, 36.34], [-0.79, 4.88, 36.29], [-0.25, 6.5, 35.0], [-3.06, 4.25, 34.97], [-2.62, 5.82, 33.49], [-0.68, 4.92, 33.49], [-0.24, 6.5, 32.03], [-3.06, 4.24, 32.03], [-2.62, 5.82, 30.55], [-0.68, 4.92, 30.56], [-0.25, 6.5, 29.11], [-3.07, 4.23, 29.08], [-2.66, 5.79, 27.59], [-0.74, 4.88, 27.69], [-0.19, 6.47, 26.4], [-3.22, 4.12, 26.24]], "relaxed_positions_A": [[-1.69, 5.08, 6.86], [-0.0, 10.16, 6.89], [0.0, 10.17, 9.23], [-1.7, 5.08, 9.24], [-1.69, 5.08, 11.62], [-3.39, 3.39, 11.62], [-3.39, 3.39, 14.01], [-1.69, 5.08, 14.01], [-1.69, 5.08, 16.41], [-3.39, 3.39, 16.41], [-3.39, 3.39, 18.81], [-1.69, 5.08, 18.81], [-1.7, 5.13, 21.16], [-0.05, 10.2, 21.24], [-3.15, 3.47, 23.64], [-1.66, 5.19, 23.4], [-1.69, 8.47, 6.86], [-3.39, 6.78, 6.89], [-3.39, 6.78, 9.23], [-1.7, 8.47, 9.24], [-1.69, 8.47, 11.62], [-3.39, 6.78, 11.62], [-3.39, 6.78, 14.01], [-1.69, 8.47, 14.01], [-1.69, 8.47, 16.41], [-3.39, 6.78, 16.41], [-3.39, 6.78, 18.81], [-1.69, 8.47, 18.81], [-1.69, 8.51, 21.17], [-3.38, 6.81, 21.27], [-3.28, 6.82, 23.85], [-1.59, 8.78, 24.22], [-1.69, 11.86, 6.86], [-3.39, 10.16, 6.89], [-3.39, 10.17, 9.23], [-1.7, 11.86, 9.24], [-1.69, 11.86, 11.62], [-3.39, 10.17, 11.62], [-3.39, 10.17, 14.01], [-1.69, 11.86, 14.01], [-5.08, 5.08, 16.41], [-3.39, 10.17, 16.41], [-3.39, 10.17, 18.81], [-1.69, 11.86, 18.81], [-1.7, 11.86, 21.24], [-3.34, 10.13, 21.26], [-3.59, 10.18, 23.94], [-1.77, 11.88, 24.09], [-5.08, 8.47, 6.86], [-3.39, 13.55, 6.89], [-3.39, 13.56, 9.23], [-5.08, 8.47, 9.24], [-5.08, 8.47, 11.62], [-6.78, 6.78, 11.62], [-6.78, 6.78, 14.01], [-5.08, 8.47, 14.01], [-5.08, 8.47, 16.41], [-6.78, 6.78, 16.41], [3.39, 6.78, 18.81], [-5.08, 8.47, 18.81], [-5.06, 8.44, 21.26], [-6.74, 6.74, 21.2], [3.24, 6.77, 23.63], [-5.13, 8.31, 23.69], [1.7, 5.08, 6.86], [-0.0, 3.39, 6.89], [0.0, 3.39, 9.23], [1.69, 5.08, 9.24], [1.69, 5.08, 11.62], [0.0, 3.39, 11.62], [0.0, 3.39, 14.01], [1.69, 5.08, 14.01], [1.69, 5.08, 16.41], [0.0, 3.39, 16.41], [0.0, 3.39, 18.81], [1.69, 5.08, 18.81], [1.73, 5.04, 21.14], [0.02, 3.37, 21.14], [-0.03, 3.37, 23.46], [1.7, 5.02, 23.34], [1.7, 8.47, 6.86], [-0.0, 6.78, 6.89], [0.0, 6.78, 9.23], [1.69, 8.47, 9.24], [1.69, 8.47, 11.62], [0.0, 6.78, 11.62], [0.0, 6.78, 14.01], [1.69, 8.47, 14.01], [-1.69, 1.69, 16.41], [0.0, 6.78, 16.41], [0.0, 6.78, 18.81], [1.69, 8.47, 18.81], [1.7, 8.47, 21.13], [-0.03, 6.83, 21.16], [0.14, 6.73, 23.51], [-1.68, 1.71, 23.33], [-1.9, 3.14, 36.4], [-0.14, 2.16, 36.34], [0.4, 3.78, 35.05], [0.98, 8.31, 35.03], [-1.97, 3.1, 33.55], [-0.03, 2.2, 33.55], [0.41, 3.78, 32.09], [0.98, 8.3, 32.09], [-1.97, 3.1, 30.61], [-0.04, 2.2, 30.62], [0.4, 3.78, 29.17], [0.98, 8.3, 29.15], [-2.02, 3.08, 27.64], [-0.03, 2.19, 27.67], [0.48, 3.85, 26.4], [0.8, 8.23, 26.36], [2.17, 7.21, 36.4], [-6.24, 6.23, 36.34], [-5.7, 7.85, 35.05], [1.65, 5.6, 35.03], [2.1, 7.17, 33.55], [-6.13, 6.27, 33.55], [-5.69, 7.85, 32.09], [1.66, 5.59, 32.09], [2.1, 7.17, 30.61], [-6.14, 6.27, 30.62], [-5.69, 7.85, 29.15], [1.67, 5.59, 29.16], [2.12, 7.18, 27.65], [-6.09, 6.3, 27.64], [-5.6, 7.99, 26.21], [1.58, 5.59, 26.36], [-3.93, 11.28, 36.4], [-2.17, 10.3, 36.34], [-5.02, 5.14, 35.05], [-4.45, 9.67, 35.03], [-4.0, 11.24, 33.55], [-2.07, 10.33, 33.55], [-5.01, 5.14, 32.09], [-4.44, 9.66, 32.09], [-4.0, 11.24, 30.62], [-2.07, 10.33, 30.62], [-5.01, 5.14, 29.16], [-4.43, 9.66, 29.15], [-3.96, 11.27, 27.66], [-2.05, 10.33, 27.64], [-5.02, 5.19, 26.12], [-4.49, 9.69, 26.35], [-3.25, 8.56, 36.4], [-1.5, 7.59, 36.34], [-0.96, 9.21, 35.05], [-3.77, 6.95, 35.03], [-3.33, 8.53, 33.55], [-1.39, 7.62, 33.55], [-0.95, 9.2, 32.09], [-3.76, 6.95, 32.09], [-3.32, 8.52, 30.62], [-1.39, 7.62, 30.63], [-0.96, 9.21, 29.17], [-3.77, 6.94, 29.15], [-3.34, 8.53, 27.69], [-1.45, 7.64, 27.73], [-1.03, 9.1, 26.16], [-3.83, 6.87, 26.3], [-2.57, 5.85, 36.4], [-0.82, 4.87, 36.34], [-0.28, 6.49, 35.05], [-3.09, 4.24, 35.03], [-2.65, 5.82, 33.55], [-0.71, 4.91, 33.55], [-0.27, 6.49, 32.09], [-3.08, 4.23, 32.09], [-2.65, 5.81, 30.62], [-0.72, 4.91, 30.63], [-0.28, 6.49, 29.17], [-3.1, 4.22, 29.15], [-2.7, 5.78, 27.66], [-0.78, 4.88, 27.75], [-0.22, 6.46, 26.43], [-3.28, 4.09, 26.31]], "largest_force_eV_per_A": 0.07}, "run_times": ["structure search with the learned potential PET-MAD and D3 (176 atoms): 438 s on 16 vCPUs (AMD EPYC).", "r²SCAN+rVV10 potentials and edges of a bulk crystal in our DFT code (2 atoms): 4 s on 16 vCPUs (AMD EPYC).", "HSE06 band edges of a bulk crystal in our DFT code (2 atoms): 9 s on 16 vCPUs (AMD EPYC).", "r²SCAN+rVV10 relaxation of a slab in our DFT code, 3 runs (80 to 176 atoms): 35 to 1,242 s each on 16 vCPUs (AMD EPYC, Intel Xeon).", "r²SCAN+rVV10 single point of a slab in our DFT code (176 atoms): 344 s on 60 vCPUs (Intel Xeon).", "r²SCAN+rVV10 single point of a slab in our DFT code, 2 runs (80 to 96 atoms): 72 to 78 s each on 16 vCPUs (AMD EPYC, Intel Xeon)."]}